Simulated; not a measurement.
{"reaction": "TiCl3F + HF → TiCl2F2 + HCl", "what": "Protolysis in the gas: the F of HF takes the place of Cl on Ti, and that leaves with its H.", "about": "One reaction of two uncharged molecules in the gas. The first is a precursor for atomic layer or chemical vapour deposition, a fragment of one or the product of its earlier exchanges, and the other a co-reactant, etchant, by-product or radical that it may meet. Such reactions run where doses overlap, and are only analogues of those on a surface. The reaction was listed by rule, so the same pair may react faster in another way, and its molecules may never have been made. Each is taken as a monomer, though some, such as BH3 and many of Al's, dimerise. Formulas show which atoms are joined, and no multiple bonds.", "method": {"program": "PySCF 2.15.1, in Gaussian basis sets with density fitting. Elements beyond Kr have scalar-relativistic core potentials, and lighter ones no relativity.", "search": "The learned potential OrbMol-v2 searched each molecule's shapes, conformers and spins. It sought the path from random guesses with the bonds half made, and by drawing the free molecules together, and followed each saddle down on both sides. Isomers of one complex are taken to interconvert freely.", "structures": "The lowest few forms of each molecule and the lowest path's saddles were relaxed in ωB97X-D3(BJ), in def2-TZVP with def2-SVP on C and H. So were that path's intermediates, and the reactants' complex and the deepest one where the potential binds them by over 34 kJ/mol, in one whole spin. That functional also gave the harmonic vibrations (by finite differences), the dipoles, the Mayer bond orders and the Hirshfeld charges, whose free atoms are spherical, spin-restricted Hartree–Fock ones.", "energies": "Single points on those structures in def2-TZVPD, with no counterpoise correction. ωB97M-V is the main method, and each molecule has the spin that is lowest in it. Open shells are unrestricted, and so is a singlet saddle, pair's complex or molecule with a partly filled d shell, where ωB97X-D3(BJ) finds that lower. Those states were tested for stability only in that functional, from which the others start. The d⁰ molecules of Cr, Ru and Os were tested too, unless a doubt says otherwise, but are taken as open shells only where all four functionals prefer that by 8 kJ/mol or more, since exact exchange favours it. Other singlet molecules are restricted and untested. r²SCAN has no exact exchange, and usually puts barriers too low. Spin–orbit coupling is left out, but for the levels of free O, OH and halogen atoms, which are from separate first-order PBE0 runs in our DFT code.", "CCSD(T)": "On restricted Hartree–Fock orbitals with a frozen core, in def2-TZVPP, plus MP2's change on going to def2-QZVPP. It isn't extrapolated to a complete basis. Transition metals' outer s and p shells, and the d shells of Ga to Br and In to I, are correlated in these valence bases with no counterpoise correction, which overbinds their saddles and complexes (by up to 26 kJ/mol, or 39%, in a few tests in MP2).", "thermal_terms": "Ideal gases at 1 bar, of rigid rotors with unscaled harmonic vibrations, each in one conformer. The entropy of modes under about 100 cm⁻¹ is damped by Grimme's formula. All the methods share these terms.", "rates": "Transition-state theory from the free reactants over each saddle, with Eckart's tunnelling. That is in series with their meeting, as hard spheres 5 Å across, and with the products' parting, by detailed balance with such a meeting (or for a single product, with its falling apart at kT/h). They're forward rates, in the limit of high pressure, with any complex in a steady state. An error of 10 kJ/mol changes one eightfold at 300 °C. The shared entropies' error can be tenfold too, and isn't in the spread."}, "known_errors": ["Against measurements on small molecules, ωB97M-V missed three of our five marks. Its reaction enthalpies are off by 7 kJ/mol on average (8%) in 27 cases with no transition metal, which passed, and by 20 (24%) in 14 with one, which missed. Its 16 rates of abstraction are off threefold on average, which passed. Its 12 other rates are off twentyfold, and their changes between like cases by 106%, which missed. The worst are its only two of transition metals: Ti(NMe2)4 with NH3 is ten million times too slow, for no known reason, and Fe(CO)4 with H2, which changes spin, 20,000 times too fast. Its 20 activation energies are off by 7 kJ/mol (42%), which missed. In that order CCSD(T), which lacks that Ti case, is off by 6%, 16%, elevenfold, eightfold and 21%. Four more cases have no calculated rate. Nearly all the rates are of silanes and germanes, and none is of Mo, W, Ru, Rh or Ir, nor of an exchange between centres, a silylation, an addition to an oxo or a transfer of O.", "In 47 random cases with a rate, most of them small, a separate search from other random starts gave one over ten times higher in 1 (2%), by 300,000 times, and over ten times lower in 2.", "DFT refines only the potential's lowest saddle for a stage, unless that fails. "], "molecules": {"TiCl3F": {"spin": "singlet", "reacting_bonds": ["Ti–Cl 2.16 Å, order 1.17"], "dipole_D": 0.19, "symmetry_number": 3}, "HF": {"spin": "singlet", "reacting_bonds": ["H–F 0.93 Å, order 0.97"], "dipole_D": 1.9, "symmetry_number": 1}, "TiCl2F2": {"spin": "singlet", "reacting_bonds": ["Ti–F 1.74 Å, order 1.02"], "dipole_D": 0.16, "symmetry_number": 2}, "HCl": {"spin": "singlet", "reacting_bonds": ["H–Cl 1.28 Å, order 0.99"], "dipole_D": 1.26, "symmetry_number": 1}}, "reaction_enthalpy_at_298_K_kJ_mol": {"ωB97M-V": -29.9, "PW6B95-D3(BJ)": -22.9, "PBE0-D3(BJ)": -22.0, "r²SCAN-D4": -28.2, "CCSD(T)": -18.2, "range": "11.7 kJ/mol, 48% of their mean size", "signs": "agree"}, "of_which_zero_point_kJ_mol": -4.1, "reaction_entropy_at_298_K_J_mol_K": 5.8, "ωB97M-V_reaction_free_energy_at_1_bar_kJ_mol": {"100 °C": -32.1, "200 °C": -32.8, "300 °C": -33.4, "400 °C": -34.1}, "paths": [{"whole_spin": "singlet", "tries": 192, "path": "The lowest found. A lower one may exist.", "stages": [{"saddle_between": "the reactants' complex and the products' complex, by descents in DFT", "imaginary_mode_cm-1": "539i", "enthalpy_over_the_free_reactants_at_298_K_kJ_mol": {"ωB97M-V": 25.9, "PW6B95-D3(BJ)": 29.3, "PBE0-D3(BJ)": 23.6, "r²SCAN-D4": 10.4, "CCSD(T)": 33.7, "range": "23.3 kJ/mol, 95% of their mean size", "signs": "agree"}, "of_which_zero_point_kJ_mol": -3.4, "entropy_at_298_K_J_mol_K": -139.2, "parting": ["Ti–Cl 2.51 Å, order 0.62", "H–F 1.17 Å, order 0.41"], "forming": ["Ti–F 1.98 Å, order 0.51", "H–Cl 1.52 Å, order 0.51"], "charge_on_the_first_reactants_atoms_e": 0.02, "structure_Å": "Ti 0.00 0.00 0.00; Cl -0.33 0.88 -1.94; Cl -1.45 1.69 1.17; Cl -1.41 -1.60 0.33; F 1.46 -0.89 -0.27; F 0.99 0.93 1.44; H -0.01 1.52 1.63"}]}], "rates": {"°C": [100, 200, 300, 400], "log10_rate_constant_cm3_per_molecule_and_s": {"ωB97M-V": [-17.3, -16.4, -15.8, -15.3], "PW6B95-D3(BJ)": [-17.7, -16.8, -16.1, -15.6], "PBE0-D3(BJ)": [-16.9, -16.1, -15.6, -15.2], "r²SCAN-D4": [-15.1, -14.7, -14.4, -14.1], "CCSD(T)": [-18.3, -17.2, -16.5, -15.9], "range": [3.2, 2.5, 2.1, 1.8]}, "ωB97M-V_log10_chance_per_collision": [-8.0, -7.2, -6.6, -6.2], "ωB97M-V_limited_at_300_°C_by": "a saddle", "ωB97M-V_tunnelling_factor_at_the_highest_saddle": [1.2, 1.1, 1.1, 1.1]}, "run_times": ["search over shapes, conformers and spins, with the learned potential OrbMol-v2, 4 runs (2 to 5 atoms): 10 to 16 s each on 4 vCPUs (AMD EPYC, Intel Xeon).", "ωB97X-D3(BJ) relaxations and vibrations, and single points in four functionals, in PySCF, 2 runs (5 atoms): 138 to 141 s each on 8 vCPUs (AMD EPYC).", "ωB97X-D3(BJ) relaxations and vibrations, and single points in four functionals, in PySCF, 2 runs (2 atoms): 8 to 10 s each on 4 vCPUs (AMD EPYC).", "search for a reaction's path, with the learned potential OrbMol-v2, 2 runs (7 atoms): 119 to 158 s each on 16 vCPUs (AMD EPYC, Intel Xeon).", "ωB97X-D3(BJ) saddle search and vibrations, and single points in four functionals, in PySCF (7 atoms): 674 s on 8 vCPUs (AMD EPYC).", "CCSD(T) in a triple-zeta basis, and MP2 in that and a quadruple-zeta one, in PySCF (7 atoms): 718 s on 16 vCPUs (AMD EPYC).", "CCSD(T) in a triple-zeta basis, and MP2 in that and a quadruple-zeta one, in PySCF, 2 runs (5 atoms): 261 to 345 s each on 8 vCPUs (AMD EPYC).", "CCSD(T) in a triple-zeta basis, and MP2 in that and a quadruple-zeta one, in PySCF, 2 runs (2 atoms): 4 s each on 4 vCPUs (AMD EPYC)."]}